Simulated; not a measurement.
{"material": "amorphous Si₈₀Al₂₀ oxide", "family": "silicate, aluminate and oxynitride glasses", "design": {"Al": 20, "Mg": 0, "Sr": 0, "La": 0, "Y": 0, "Sc": 0, "Ta": 0, "Ti": 0, "nitrogen": 0}, "nominal_atomic_percent": {"Si": 27.59, "Al": 6.9, "O": 65.52}, "method": "One small cell of this glass, which a learned potential quenched from the melt. r²SCAN in the DFT code relaxed the atoms without spin, in a cell whose volume the potential had set, and HSE06 was run on the result. A gap lies between a cell's highest filled and lowest empty levels at Γ, so tail and defect states count. The formation energy is from the elements' crystals and O₂ and N₂ molecules, with no correction. The quench is many orders of magnitude faster than any real melt's, and the glass has no hydrogen or pores, so a deposited film may be denser or lighter. This composition may crystallise or unmix when it is really melted.", "check_against_measurements": "None of these values has been checked against measurements.", "atoms_in_the_cell": {"Al": 6, "O": 53, "Si": 22}, "shows_crystalline_order": false, "formation_energy_ev_per_atom": -2.923, "r2scan_gap_ev": 5.248, "hse06_gap_ev": 6.368, "relaxation": {"converged": true, "steps": 6, "energy_change_ev": -0.108, "largest_force_left_ev_per_angstrom": 0.02}, "structure_from_the_learned_potential": {"cubic_cell_side_angstrom": 10.623, "positions_angstrom": {"Al": [[6.997, 1.759, 2.463], [7.229, 5.784, 4.332], [3.255, 7.367, 7.51], [9.963, 9.169, 1.422], [5.11, 9.281, 3.458], [9.643, 2.502, 3.257]], "O": [[3.04, 9.216, 0.134], [7.563, 8.276, 8.873], [8.645, 1.198, 6.614], [6.509, 8.284, 3.46], [3.49, 0.65, 9.079], [8.937, 9.17, 2.783], [2.165, 9.812, 4.374], [9.528, 6.53, 9.325], [10.262, 1.5, 8.757], [3.087, 4.688, 9.171], [7.398, 1.388, 0.8], [10.415, 7.611, 0.953], [0.336, 1.922, 2.296], [9.226, 5.243, 0.981], [3.207, 3.197, 6.927], [1.008, 5.525, 10.557], [10.391, 5.684, 5.692], [4.134, 2.114, 4.642], [8.292, 1.335, 3.843], [3.398, 6.551, 0.579], [5.224, 7.45, 7.839], [2.836, 0.662, 6.324], [5.712, 10.037, 8.628], [4.588, 9.558, 5.086], [1.48, 0.752, 0.235], [2.991, 1.212, 2.375], [8.097, 4.532, 5.164], [2.697, 8.746, 6.754], [4.186, 8.466, 2.257], [9.684, 10.257, 0.111], [3.142, 5.834, 6.746], [7.117, 5.518, 2.613], [7.013, 3.968, 0.275], [8.497, 7.18, 4.567], [5.15, 1.483, 7.113], [5.529, 0.359, 3.004], [5.466, 2.695, 2.492], [1.123, 9.964, 8.969], [5.572, 1.969, 9.672], [10.311, 3.26, 4.627], [5.379, 8.118, 10.421], [7.998, 9.685, 5.185], [2.387, 7.223, 8.976], [0.742, 10.005, 2.415], [0.194, 8.171, 4.659], [5.989, 6.229, 5.488], [8.307, 3.222, 2.379], [5.268, 4.759, 7.659], [7.523, 6.057, 7.653], [9.435, 7.773, 6.985], [7.94, 2.453, 8.92], [9.622, 3.56, 7.16], [10.351, 0.163, 4.822]], "Si": [[2.458, 10.34, 9.824], [8.563, 7.163, 8.23], [7.956, 8.651, 3.914], [5.036, 0.894, 8.62], [1.463, 0.883, 1.935], [2.456, 5.976, 9.983], [8.778, 0.477, 5.181], [3.628, 4.582, 7.625], [9.874, 7.187, 5.541], [9.089, 2.201, 7.841], [0.619, 9.639, 4.12], [7.859, 4.574, 1.548], [3.845, 1.898, 6.217], [6.013, 6.066, 7.069], [10.195, 6.247, 0.16], [7.014, 2.443, 10.263], [0.054, 0.323, 9.731], [4.44, 1.631, 3.119], [3.132, 9.816, 5.673], [5.98, 8.502, 8.982], [9.585, 4.234, 5.664], [4.023, 8.047, 0.745]]}}, "structure_relaxed_by_dft": {"cubic_cell_side_angstrom": 10.623, "positions_angstrom": {"Al": [[7.009, 1.782, 2.47], [7.179, 5.77, 4.304], [3.24, 7.333, 7.503], [9.972, 9.2, 1.41], [5.117, 9.29, 3.43], [9.661, 2.534, 3.266]], "O": [[3.044, 9.201, 0.111], [7.557, 8.263, 8.9], [8.68, 1.191, 6.61], [6.523, 8.298, 3.406], [3.476, 0.646, 9.068], [8.96, 9.186, 2.79], [2.158, 9.773, 4.391], [9.537, 6.539, 9.293], [10.288, 1.53, 8.756], [3.111, 4.688, 9.187], [7.392, 1.372, 0.814], [10.422, 7.658, 0.892], [0.355, 1.945, 2.3], [9.203, 5.301, 0.966], [3.219, 3.178, 6.952], [0.994, 5.518, 10.543], [10.342, 5.695, 5.72], [4.177, 2.094, 4.667], [8.308, 1.358, 3.845], [3.357, 6.537, 0.61], [5.222, 7.413, 7.839], [2.829, 0.651, 6.321], [5.676, 10.001, 8.641], [4.586, 9.575, 5.055], [1.494, 0.755, 0.252], [3.009, 1.221, 2.415], [8.069, 4.518, 5.118], [2.747, 8.755, 6.78], [4.164, 8.481, 2.248], [9.689, 10.331, 0.125], [3.169, 5.804, 6.745], [7.099, 5.517, 2.585], [7.036, 3.946, 0.259], [8.468, 7.18, 4.556], [5.148, 1.45, 7.129], [5.542, 0.37, 2.987], [5.492, 2.729, 2.529], [1.116, 9.999, 8.987], [5.566, 1.938, 9.698], [10.314, 3.264, 4.658], [5.358, 8.069, 10.428], [7.985, 9.705, 5.153], [2.394, 7.206, 8.979], [0.761, 10.016, 2.422], [0.167, 8.178, 4.677], [5.959, 6.219, 5.476], [8.339, 3.242, 2.358], [5.294, 4.723, 7.663], [7.532, 6.059, 7.616], [9.41, 7.806, 6.985], [7.923, 2.389, 8.916], [9.565, 3.587, 7.172], [10.362, 0.171, 4.817]], "Si": [[2.463, 10.329, 9.823], [8.548, 7.163, 8.22], [7.955, 8.652, 3.904], [5.032, 0.867, 8.634], [1.488, 0.91, 1.958], [2.454, 5.964, 9.989], [8.791, 0.479, 5.167], [3.653, 4.567, 7.644], [9.832, 7.196, 5.544], [9.09, 2.202, 7.841], [0.616, 9.634, 4.12], [7.861, 4.583, 1.528], [3.85, 1.884, 6.233], [6.011, 6.038, 7.055], [10.196, 6.268, 0.134], [7.013, 2.418, 10.274], [0.084, 0.369, 9.753], [4.479, 1.644, 3.139], [3.145, 9.813, 5.679], [5.957, 8.459, 8.988], [9.548, 4.245, 5.666], [4.006, 8.019, 0.751]]}}, "run_times": ["a learned potential's quench at 7 K/ps in LAMMPS, 4 melts to a run, 4 runs (400 to 403 atoms): 3,027 to 3,171 s each on 4 vCPUs (Intel Xeon).", "a learned potential's quench of 6 small cells in LAMMPS (81 atoms): 223 s on 4 vCPUs (Intel Xeon).", "r²SCAN relaxation, 6 runs (79 to 81 atoms): 27 to 42 s each on 16 vCPUs (Intel Xeon).", "r²SCAN single point, 6 runs (79 to 81 atoms): 6 to 14 s each on 16 vCPUs (AMD EPYC, Intel Xeon).", "HSE06 single point, 6 runs (79 to 81 atoms): 13 to 36 s each on 16 vCPUs (AMD EPYC, Intel Xeon)."]}